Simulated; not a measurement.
{"material": "amorphous La₅₁Si₃₆Al₁₃ oxynitride with 20% N", "family": "silicate, aluminate and oxynitride glasses", "design": {"Al": 13, "Mg": 0, "Sr": 0, "La": 51, "Y": 0, "Sc": 0, "Ta": 0, "Ti": 0, "nitrogen": 20}, "nominal_atomic_percent": {"La": 20.18, "Si": 14.24, "Al": 5.14, "O": 48.34, "N": 12.09}, "method": "One small cell of this glass, which a learned potential quenched from the melt. r²SCAN in the DFT code relaxed the atoms without spin, in a cell whose volume the potential had set, and HSE06 was run on the result. A gap lies between a cell's highest filled and lowest empty levels at Γ, so tail and defect states count. The formation energy is from the elements' crystals and O₂ and N₂ molecules, with no correction. The quench is many orders of magnitude faster than any real melt's, and the glass has no hydrogen or pores, so a deposited film may be denser or lighter. This composition may crystallise, unmix or lose nitrogen when it is really melted.", "check_against_measurements": "None of these values has been checked against measurements.", "atoms_in_the_cell": {"Al": 5, "La": 17, "N": 10, "O": 40, "Si": 11}, "shows_crystalline_order": false, "formation_energy_ev_per_atom": -2.979, "r2scan_gap_ev": 3.113, "hse06_gap_ev": 4.016, "relaxation": {"converged": true, "steps": 13, "energy_change_ev": -0.182, "largest_force_left_ev_per_angstrom": 0.021}, "structure_from_the_learned_potential": {"cubic_cell_side_angstrom": 10.664, "positions_angstrom": {"Al": [[9.763, 0.042, 3.91], [9.762, 8.946, 1.554], [8.693, 2.397, 2.468], [5.078, 10.299, 0.12], [7.135, 10.076, 2.678]], "La": [[3.695, 3.328, 7.33], [2.715, 6.809, 6.128], [5.5, 3.912, 4.05], [5.224, 9.285, 7.671], [6.721, 5.773, 7.573], [3.181, 2.311, 0.572], [8.484, 8.759, 5.845], [8.014, 1.846, 6.116], [8.812, 5.118, 4.256], [0.396, 4.152, 9.762], [2.801, 6.142, 2.122], [6.295, 7.463, 1.159], [8.758, 10.368, 9.33], [3.345, 10.011, 2.93], [1.463, 10.386, 6.684], [1.666, 8.826, 9.921], [1.617, 2.687, 3.937]], "N": [[6.033, 7.577, 6.117], [2.02, 1.055, 2.202], [10.173, 1.449, 2.795], [5.614, 1.356, 10.33], [6.888, 3.415, 0.258], [4.988, 9.862, 4.948], [2.812, 3.972, 9.556], [0.951, 5.204, 6.942], [7.956, 5.985, 10.51], [10.075, 8.911, 3.386]], "O": [[10.201, 3.526, 5.236], [5.531, 9.99, 1.825], [3.212, 1.128, 4.67], [7.01, 4.603, 5.7], [3.655, 4.562, 5.339], [4.402, 7.413, 3.707], [10.094, 0.233, 5.62], [2.537, 3.983, 2.242], [7.482, 1.233, 1.767], [10.028, 7.823, 0.185], [2.116, 6.439, 10.245], [5.801, 8.964, 9.937], [5.916, 3.461, 8.294], [7.017, 5.348, 2.295], [7.995, 0.055, 4.092], [4.12, 5.915, 8.23], [3.342, 10.245, 0.102], [7.858, 3.033, 3.848], [5.636, 1.94, 5.445], [0.982, 6.535, 3.908], [10.073, 6.243, 8.802], [0.226, 10.124, 8.616], [10.021, 3.219, 7.894], [8.285, 8.06, 8.747], [4.486, 5.93, 0.313], [9.121, 3.963, 1.583], [0.603, 2.137, 0.23], [7.547, 10.31, 7.155], [1.891, 8.918, 4.671], [4.044, 0.701, 7.094], [8.052, 9.251, 1.348], [1.558, 2.512, 6.542], [1.692, 8.287, 2.106], [0.352, 7.873, 6.773], [7.867, 1.806, 8.79], [5.081, 2.386, 2.191], [9.011, 6.303, 6.371], [10.623, 10.301, 0.79], [6.838, 8.399, 3.58], [2.918, 8.681, 7.716]], "Si": [[0.344, 3.622, 6.674], [7.769, 4.712, 0.947], [6.596, 2.535, 9.429], [4.552, 0.713, 5.512], [3.444, 5.57, 9.71], [9.019, 7.059, 9.792], [6.237, 2.076, 1.124], [0.912, 8.145, 3.599], [0.512, 1.049, 1.465], [10.449, 6.422, 7.175], [5.533, 8.277, 4.624]]}}, "structure_relaxed_by_dft": {"cubic_cell_side_angstrom": 10.664, "positions_angstrom": {"Al": [[9.776, 0.02, 3.911], [9.794, 8.937, 1.557], [8.67, 2.365, 2.56], [5.07, 10.257, 0.104], [7.164, 10.028, 2.655]], "La": [[3.687, 3.316, 7.326], [2.707, 6.785, 6.094], [5.37, 3.708, 4.029], [5.183, 9.308, 7.668], [6.624, 5.782, 7.519], [3.208, 2.316, 0.582], [8.496, 8.762, 5.845], [8.098, 1.817, 6.225], [8.624, 5.145, 4.246], [0.395, 4.132, 9.655], [2.861, 6.187, 2.111], [6.267, 7.427, 1.111], [8.786, 10.359, 9.417], [3.404, 10.095, 2.932], [1.467, 10.38, 6.721], [1.705, 8.829, 9.969], [1.605, 2.733, 3.912]], "N": [[5.969, 7.612, 6.122], [2.013, 1.105, 2.203], [10.176, 1.441, 2.823], [5.701, 1.268, 10.265], [6.894, 3.367, 0.249], [4.97, 9.88, 4.96], [2.776, 3.949, 9.533], [0.92, 5.234, 6.959], [8.016, 5.951, 10.614], [10.11, 8.888, 3.38]], "O": [[10.226, 3.638, 5.121], [5.572, 9.943, 1.792], [3.445, 1.399, 4.563], [6.858, 4.682, 5.611], [3.656, 4.614, 5.403], [4.4, 7.48, 3.654], [10.081, 0.231, 5.624], [2.774, 3.991, 2.357], [7.546, 1.189, 1.755], [10.072, 7.817, 0.197], [2.117, 6.43, 10.227], [5.62, 8.839, 9.941], [5.94, 3.446, 8.287], [6.869, 5.273, 2.29], [8.011, 10.662, 4.081], [4.09, 5.886, 8.199], [3.338, 10.342, 0.137], [7.801, 2.97, 3.931], [5.742, 1.91, 5.623], [1.164, 6.617, 3.922], [10.056, 6.259, 8.807], [0.248, 10.127, 8.644], [9.939, 3.225, 7.733], [8.211, 8.051, 8.88], [4.498, 5.913, 0.245], [9.045, 3.946, 1.722], [0.561, 2.186, 0.258], [7.591, 10.29, 7.199], [1.898, 9.048, 4.668], [3.939, 0.696, 7.044], [8.083, 9.215, 1.323], [1.525, 2.563, 6.483], [1.773, 8.363, 2.098], [0.245, 7.894, 6.735], [7.938, 1.811, 8.777], [5.124, 2.223, 2.138], [8.939, 6.275, 6.407], [10.623, 10.325, 0.788], [6.853, 8.372, 3.592], [2.869, 8.693, 7.76]], "Si": [[0.316, 3.68, 6.58], [7.728, 4.659, 0.997], [6.635, 2.517, 9.404], [4.595, 0.751, 5.522], [3.424, 5.548, 9.68], [9.029, 7.039, 9.841], [6.292, 1.978, 1.069], [0.991, 8.21, 3.585], [0.502, 1.077, 1.476], [10.393, 6.434, 7.172], [5.528, 8.284, 4.61]]}}, "run_times": ["a learned potential's quench at 7 K/ps in LAMMPS, 4 melts to a run, 4 runs (397 to 399 atoms): 3,474 to 3,510 s each on 4 vCPUs (AMD EPYC).", "a learned potential's quench of 6 small cells in LAMMPS (81 atoms): 161 s on 4 vCPUs (AMD EPYC).", "r²SCAN relaxation, 6 runs (81 to 83 atoms): 37 to 197 s each on 16 vCPUs (AMD EPYC, Intel Xeon).", "r²SCAN single point, 6 runs (81 to 83 atoms): 6 to 12 s each on 16 vCPUs (AMD EPYC, Intel Xeon).", "HSE06 single point, 6 runs (81 to 83 atoms): 14 to 26 s each on 16 vCPUs (AMD EPYC)."]}